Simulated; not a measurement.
{"title": "Ordered monolayers of R–SiMe₂(NMe₂) (R = biphenyl-4-yl) on 4H-SiC(0001), with one OH on each top Si atom", "method": "Plane-wave PAW DFT in VASP 6.6.1, at 0 K with no vibrations. rev-vdW-DF2 relaxed the structures, and r²SCAN+rVV10, optB88-vdW and BEEF-vdW are single points on those. The three vdW-DFs use VASP's recommended PAW datasets at 500 eV, and r²SCAN+rVV10 harder ones at 600 eV. The single points have real-space projectors, a dipole correction and on a metal a finer mesh of k-points than the relaxations. Smearing is Gaussian, of 0.15 eV on a metal and otherwise 0.03, and energies are extrapolated to none. At each density, rigid molecules with extended chains were packed from random starts, the learned potential PET-MAD-S with D3 relaxed and varied the best of those, and DFT relaxed the lowest few. The free molecule is the lowest of up to four conformers, with its chain extended.", "known_errors": "This kind of calculation missed our marks against measured monolayers, each of which was compared at its measured density, or else at the one with the lowest energy per molecule. For 33 layers the change of work function was off by 0.5 to 0.6 eV (69 to 87%, by the functional), mostly too negative, which is about as poor as guessing one value. Only 8 of those were measured from a clean face, and there rev-vdW-DF2 was off by 0.4 eV (56%). The tilts of 22 were off by 23° (109%), mostly too large. The thicknesses of 13 were off by 18%, and the densities of 18 by 19%, both mostly too small. The energies are unchecked. A second, harder search of 55 random layers found a packing over 0.1 eV lower for 3 of them, by up to 0.3 eV (16%). It moved their changes of work function, which depend strongly on the packing, by about 0.14 eV (12%) on average, and by up to 1.6 eV. Finer k-points moved 16 layers' energies by at most 0.02 eV (0.3% on average). The layer is a perfect crystal with at most three molecules in its cell, on a flat face. So small a cell can space the heads unevenly, which overstates a layer's crowding. A real layer has disordered chains, domains and pinholes, and may rebuild the face, as thiolates do on Cu, Ag and Au by binding adatoms. The search started from the stated form of the head, with acidic protons free to move, so another form may be lower. No barrier to forming the layer, or to its falling apart, was calculated. The energies leave out the entropy that a gas loses on binding, and any solvent, so they don't by themselves say which density forms. ", "face": {"name": "4H-SiC(0001), with one OH on each top Si atom", "made": "The slab was cut from the bulk crystal, with 4 bilayers and an H-capped back. The lowest bilayer and its H are held. The best arrangements from annealing with the learned potential PET-MAD-S were at most 0.01 eV lower in DFT. It keeps the lattice constants of r²SCAN+rVV10, and was relaxed again in each layer's own cell.", "reference": "In some cells the clean face takes another form, which in rev-vdW-DF2 lowers its energy by 0.17 eV per nm², and changes its work function by +0.25 eV. The energies and changes of work function all count from that form, whose gain per area and vacuum level are from runs in one such cell.", "caveat": "The full, ordered layer is an idealised ending. It ends on a hexagonally stacked bilayer, which is one of this polytype's two sorts of terrace."}, "molecule": {"formula": "C₁₆H₂₁NSi", "smiles": "CN(C)[Si](C)(C)c1ccc(cc1)c1ccccc1", "R": "biphenyl-4-yl"}, "equation": "O–H* + R–SiMe₂(NMe₂) → O–SiMe₂R* + HNMe₂", "notation": "* marks what is on the face, and a negative energy is downhill from the clean face and the gas. A tilt is from the face's normal, and the thickness runs from the clean face's highest atom to each molecule's highest, both other than H, and is averaged over the cell's molecules. The change of work function is that of the vacuum level over the face, against that under the slab. It leaves out band bending.", "layers": [{"molecules_per_nm²": 3.05, "area_per_molecule_Å²": 32.8, "molecules_in_the_cell": 2, "k_points": "2×3", "energy_of_the_equation_per_molecule_eV": {"rev-vdW-DF2": -0.32, "r²SCAN+rVV10": -0.43, "optB88-vdW": -0.7, "BEEF-vdW": 0.2}, "energy_per_area_in_rev-vdW-DF2_eV_per_nm²": -1.0, "change_of_work_function_eV": {"rev-vdW-DF2": -0.3, "r²SCAN+rVV10": -0.28, "optB88-vdW": -0.29, "BEEF-vdW": -0.27}, "tilt_of_each_tail_degrees": [36, 36], "thickness_Å": 8.9, "each_molecule's_bonds_to_the_face_Å": ["Si–O 1.70", "Si–O 1.69"], "packings_relaxed_with_the_potential": 80, "DFT's_other_packings_above_it_eV_per_molecule": [0.1, 0.13]}, {"molecules_per_nm²": 2.44, "area_per_molecule_Å²": 40.9, "molecules_in_the_cell": 1, "k_points": "2×3", "energy_of_the_equation_per_molecule_eV": {"rev-vdW-DF2": -0.31, "r²SCAN+rVV10": -0.41, "optB88-vdW": -0.7, "BEEF-vdW": 0.06}, "energy_per_area_in_rev-vdW-DF2_eV_per_nm²": -0.7, "change_of_work_function_eV": {"rev-vdW-DF2": -0.32, "r²SCAN+rVV10": -0.3, "optB88-vdW": -0.32, "BEEF-vdW": -0.3}, "tilt_of_each_tail_degrees": [53], "thickness_Å": 7.3, "each_molecule's_bonds_to_the_face_Å": ["Si–O 1.69"], "packings_relaxed_with_the_potential": 80, "DFT's_other_packings_above_it_eV_per_molecule": [0.09, 0.11]}, {"molecules_per_nm²": 2.04, "area_per_molecule_Å²": 49.1, "molecules_in_the_cell": 1, "k_points": "2×3", "energy_of_the_equation_per_molecule_eV": {"rev-vdW-DF2": -0.69, "r²SCAN+rVV10": -0.8, "optB88-vdW": -1.07, "BEEF-vdW": -0.43}, "energy_per_area_in_rev-vdW-DF2_eV_per_nm²": -1.4, "change_of_work_function_eV": {"rev-vdW-DF2": -0.47, "r²SCAN+rVV10": -0.45, "optB88-vdW": -0.47, "BEEF-vdW": -0.45}, "tilt_of_each_tail_degrees": [54], "thickness_Å": 6.9, "each_molecule's_bonds_to_the_face_Å": ["Si–O 1.67"], "packings_relaxed_with_the_potential": 80, "DFT's_other_packings_above_it_eV_per_molecule": [0.04, 0.05]}], "between_the_densities": {"molecules_per_nm²_with_the_lowest_energy_per_molecule": {"rev-vdW-DF2": 2.04, "r²SCAN+rVV10": 2.04, "optB88-vdW": 2.04, "BEEF-vdW": 2.04}, "one_density_is_within_0.05_eV_of_the_lowest_in_every_method": true, "energy_of_each_added_molecule_eV": {"from 2.04 to 2.44 per nm²": {"rev-vdW-DF2": 1.6, "r²SCAN+rVV10": 1.5, "optB88-vdW": 1.2, "BEEF-vdW": 2.5}, "from 2.44 to 3.05 per nm²": {"rev-vdW-DF2": -0.4, "r²SCAN+rVV10": -0.5, "optB88-vdW": -0.7, "BEEF-vdW": 0.7}}, "note": "An added molecule's energy is a small difference between two layers, which magnifies their errors several times."}, "structure_of_one_layer": {"molecules_per_nm²": 2.04, "cell_Å": [[-5.326, 6.15, 0.0], [-5.326, -3.075, 0.0], [0.0, 0.0, 42.0]], "atoms_Å": ["C -5.33 3.07 2.10 held", "H -5.33 3.08 1.00 held", "Si -4.44 4.61 2.73 held", "C -4.44 4.61 4.62", "Si -5.33 3.08 5.25", "C -5.33 3.08 7.14", "Si -3.55 3.07 7.77", "C -3.54 3.07 9.65", "Si -5.30 3.09 10.29", "O -5.05 3.12 11.94", "H -5.80 3.32 12.54", "C -2.66 -1.54 2.10 held", "H -2.66 -1.54 1.00 held", "Si -1.78 0.00 2.73 held", "C -1.77 -0.00 4.63", "Si -2.66 -1.54 5.26", "C -2.66 -1.54 7.15", "Si -6.22 4.61 7.80", "C -6.22 4.61 9.70", "Si -7.98 4.60 10.40", "O -7.88 4.55 12.05", "C -5.33 -0.00 2.10 held", "H -5.33 0.00 1.00 held", "Si -4.44 1.54 2.73 held", "C -4.44 1.54 4.62", "Si -5.32 0.00 5.26", "C -5.32 0.00 7.15", "Si -3.55 -0.01 7.80", "C -3.54 -0.02 9.72", "Si -5.32 0.01 10.31", "O -5.26 0.10 11.98", "H -6.10 0.44 12.36", "C -7.99 1.54 2.10 held", "H -7.99 1.54 1.00 held", "Si -7.10 3.07 2.73 held", "C -7.10 3.08 4.62", "Si -7.99 1.54 5.26", "C -7.99 1.54 7.15", "Si -6.21 1.54 7.79", "C -6.21 1.55 9.69", "Si -7.98 1.52 10.28", "O -7.92 1.42 11.94", "H -8.75 1.00 12.29", "C 0.00 -0.00 2.10 held", "H 0.00 0.00 1.00 held", "Si -4.44 -1.54 2.73 held", "C -4.44 -1.54 4.63", "Si 0.00 -0.00 5.26", "C 0.00 -0.00 7.16", "Si -8.87 3.08 7.81", "C -8.87 3.07 9.72", "Si -10.66 3.08 10.30", "O -10.70 3.11 11.95", "H -0.81 0.55 12.29", "C -2.66 1.54 2.10 held", "H -2.66 1.54 1.00 held", "Si -7.10 0.00 2.73 held", "C -7.10 -0.00 4.63", "Si -2.66 1.53 5.26", "C -2.66 1.53 7.15", "Si -6.21 -1.53 7.78", "C -6.21 -1.52 9.67", "Si -2.65 1.54 10.27", "O -2.53 1.53 11.93", "H -3.38 1.35 12.38", "Si -2.66 -1.54 13.72", "C -2.52 0.18 14.47", "C -4.27 -2.17 14.41", "C -1.36 -2.61 14.63", "C -0.45 -2.01 15.52", "C 0.34 -2.76 16.39", "C 0.27 -4.16 16.42", "C -0.65 -4.77 15.54", "C -1.45 -4.01 14.69", "C 1.14 -4.97 17.30", "C 0.83 -6.31 17.60", "C 1.69 -7.10 18.36", "C 2.88 -6.57 18.87", "C 3.19 -5.24 18.61", "C 2.34 -4.45 17.83", "H -2.47 0.02 15.56", "H -1.66 0.79 14.18", "H -3.44 0.75 14.28", "H -4.48 -3.19 14.08", "H -5.09 -1.51 14.09", "H -4.18 -2.14 15.51", "H -0.38 -0.92 15.57", "H 1.01 -2.23 17.08", "H -0.74 -5.86 15.51", "H -2.16 -4.54 14.05", "H -0.09 -6.75 17.22", "H 1.43 -8.15 18.55", "H 3.55 -7.20 19.46", "H 4.11 -4.81 19.00", "H 2.63 -3.42 17.60"]}, "run_times": ["rev-vdW-DF2 relaxation of a molecule in VASP, with the learned potential PET-MAD-S choosing the steps, 2 runs (39 atoms): 600 to 675 s each on 32 vCPUs (AMD EPYC).", "single points of a molecule in VASP, in rev-vdW-DF2, optB88-vdW, BEEF-vdW (39 atoms): 456 s on 32 vCPUs (Intel Xeon).", "single points of a molecule in VASP, in r²SCAN+rVV10 (39 atoms): 665 s on 32 vCPUs (AMD EPYC).", "rev-vdW-DF2 relaxation of a molecule in VASP, with the learned potential PET-MAD-S choosing the steps (10 atoms): 458 s on 8 vCPUs (AMD EPYC).", "single points of a molecule in VASP, in rev-vdW-DF2, optB88-vdW, BEEF-vdW (10 atoms): 708 s on 8 vCPUs (AMD EPYC).", "single points of a molecule in VASP, in r²SCAN+rVV10 (10 atoms): 599 s on 8 vCPUs (AMD EPYC).", "search over packings with the learned potential PET-MAD-S and D3 (146 atoms): 1,325 s on 32 vCPUs (AMD EPYC).", "rev-vdW-DF2 relaxation in VASP, with the learned potential PET-MAD-S choosing the steps, 15 runs (55 to 146 atoms): 186 to 740 s each on 32 vCPUs (AMD EPYC, Intel Xeon).", "single points in VASP, in rev-vdW-DF2, optB88-vdW, BEEF-vdW, 6 runs (55 to 146 atoms): 219 to 702 s each on 32 vCPUs (AMD EPYC, Intel Xeon).", "single points in VASP, in r²SCAN+rVV10, 6 runs (55 to 146 atoms): 235 to 1,117 s each on 32 vCPUs (AMD EPYC, Intel Xeon).", "single points in VASP, in rev-vdW-DF2, with spin, 3 runs (84 to 146 atoms): 367 to 697 s each on 32 vCPUs (AMD EPYC, Intel Xeon).", "search over packings with the learned potential PET-MAD-S and D3, 2 runs (84 to 95 atoms): 564 to 737 s each on 16 vCPUs (Intel Xeon)."]}